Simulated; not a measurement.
{"formula": "CsKVS3", "space_group": "C2/m", "property": "orbital make-up of the electronic states", "method": {"name": "r²SCAN+rVV10, with Löwdin's projections of the states", "program": "our DFT code", "known_error": "In our tests on 61 crystals, our DFT code and VASP agreed within 0.05 eV on a centre and 1 point on a share nine times in ten, but another choice of orbitals often changes a share by 10 to 60% of itself, and typically moves a centre by 0.1 eV, or by 0.3 for an early metal's d and 0.7 for a metal's p."}, "notes": ["Our DFT code projects the states on free atoms' orbitals, made orthogonal by Löwdin's method, and our own script averages over energy, so counts and shares are approximate.", "A shell's centre is the mean energy of the middle 80% of its filled states, over all its element's atoms, and its marks are the means around their 10% and 90% points. Its count includes its share of the bonds, so a formally empty shell has one too.", "Energies are from the valence-band top, and states are counted down to −17 eV. A shell may have gaps between its marks, so its centre is a mean and needn't be a level. Weight in a distant band can pull a mark far out, and the centre too.", "The shares of the highest filled and the lowest empty state are means over any states that are degenerate with them. Those within 0.3 eV can differ, since a flatter band nearby can outweigh that state.", "The rest of the states lies in shells that aren't named, such as most elements' outer s, or in no orbital, as between the atoms. Most metals' empty p shells aren't projected on, so their neighbours' counts and shares take in part of that weight.", "The empty d shell of Cs isn't projected on, so the other atoms' shares take in part of that weight.", "These states are calculated without spin–orbit coupling, which would split Cs 5p."], "caution": "The crystal's structure or ground state is in some doubt; see the notes after the results.", "values": {"filled_shells": {"Cs 5p": {"electrons_per_atom": 6.0, "centre_eV": -8.6, "lower_mark_eV": -8.7, "upper_mark_eV": -8.4}, "K 3p": {"electrons_per_atom": 6.0, "centre_eV": -14.06, "lower_mark_eV": -14.1, "upper_mark_eV": -13.8}, "V 3d": {"electrons_per_atom": 3.8, "centre_eV": -2.71, "lower_mark_eV": null, "upper_mark_eV": -0.1}, "S 3p": {"electrons_per_atom": 4.8, "centre_eV": -2.83, "lower_mark_eV": -4.0, "upper_mark_eV": -1.6}}, "shares_within_0.3_eV_of_the_valence_band_top_percent": {"V 3d": 81, "S 3p": 11, "the rest": 8}, "shares_within_0.3_eV_of_the_conduction_band_bottom_percent": {"V 3d": 73, "S 3p": 22, "the rest": 6}, "shares_of_the_highest_filled_state_percent": {"V 3d": 81, "S 3p": 11, "the rest": 8}, "shares_of_the_lowest_empty_state_percent": {"V 3d": 72, "S 3p": 20, "the rest": 8}}, "structure": {"cell": {"a": 13.385, "b": 6.971, "c": 9.742, "beta": 128.26}, "sites": [["Cs", "4i", 0.2055, 0, 0.8204], ["K", "4i", 0.4192, 0, 0.6489], ["V", "4i", 0.1124, 0, 0.1723], ["S", "4g", 0, 0.2504, 0], ["S", "4i", 0.1174, 0, 0.3958], ["S", "4i", 0.3012, 0, 0.2472]], "relaxed_in": "r²SCAN+rVV10", "starting_structure": "a guess, made by putting other elements into another crystal's structure, and relaxing or resizing it with learned potentials"}, "ground_state": {"method": "r²SCAN+rVV10", "program": "our DFT code", "energy_above_hull_meV_per_atom": 3, "magnetic_order": "none"}, "notes_on_the_results": {"notes": ["Part of V 3d lies far down, among the s bands, which pull its lower mark down to −5.8 eV, so that isn't given as a value.", "The highest energy at which Cs 5p holds most of the states is −8.40 eV, and the next band begins 3.65 eV above that. The highest energy at which K 3p holds most of the states is −13.95 eV, and the next band begins 0.45 eV above that.", "The remaining notes are on the crystal's structure and ground state.", "At its size, the gap in r²SCAN+rVV10 is typically 20 to 40% too narrow, by our tests, and can be under half the real one."]}, "run_times": {"this_property": ["Our DFT code, r²SCAN+rVV10 single point with density of states (12 atoms, 5×5×5 k-mesh, 10×10×10 k-mesh for the density of states): 78 s on 16 vCPUs (Intel Xeon)."]}}